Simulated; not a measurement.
{"property": "nucleation of a metal on a surface: a small cluster, flat against heaped", "metal": "Al", "atoms": 5, "substrate": "bare TiC(100)", "series": ["Al clusters on bare TiC(100), by the number of atoms", "Clusters of 5 atoms on bare TiC(100), by the metal", "Clusters of 5 Al atoms, by the substrate"], "slab": "The slab was cut from the bulk crystal, with 4 atomic layers. The lowest 2 are held at the bulk's places. Its cell has 104 atoms. ", "method": "Plane-wave PAW DFT, with a dipole correction, a 3×3 k-mesh and 0.15 eV of Gaussian smearing, from which the energies are extrapolated to none. r²SCAN+rVV10 (cutoff 450 eV) chose the structures. RPBE (420 eV) and PBEsol (420 eV) relaxed those again wherever they give a value, with no wider search. All are on r²SCAN+rVV10's lattice. In the DFT code each final energy had a search for lower electronic states with collinear spins, which doesn't try every magnetic order. There is no spin–orbit, zero-point or thermal term, and no vibrations were calculated. The free atom is in each method's lowest state, which needn't be the real atom's.", "search": "The learned potentials PET-MAD-S v1.6.0 and PET-OMat-S v1.0.0 (with D3) and a third one relaxed 470 random, grown and altered starts, and any that split or came within 4.3 Å of its periodic image was dropped. r²SCAN+rVV10 at 450 eV on a 2×2 k-mesh shifted off Γ began to relax 22 of their low structures, and went on with 4, of which 3 had the full settings. A potential also chose some of the relaxations' steps, but every structure here ends on DFT's own forces (at most 0.06 eV/Å, or 0.08 in the other relaxed methods).", "definitions": "A cluster is heaped if an atom sits on top of others, or stands over 1.2 Å above one and clearly further from the slab, so an upright one counts. Any other is called flat, and can be tilted, puckered or even three-dimensional. Either may be a saddle. One under which a bond of the slab has parted counts apart, as reacted. Reactions, alloying and defects weren't searched for. But for their difference, the energies are of the lower of flat and heaped, and a positive binding is a gain.", "known_errors": "This method missed our own marks against measurements. In r²SCAN+rVV10, dimers' binding on metals had a median error of 47% (0.09 eV; always guessing the measured median gives 34%), too strong in 6 of 14, with the right sign in 10 of 11 changes over 0.1 eV. Lone atoms' binding, nearly all on metals, had a median error of 26% (0.53 eV; always guessing the measured median gives 15%), too strong in 21 of 26, with the right sign in 48 of 62 changes over 0.1 eV. Whether the flat cluster of six is the lower gave the observed wetting in 50 of 59 pairs, and wrongly said 'wets' in 9 and 'does not wet' in 0, while guessing that metals alone are wetted gets 50. No nitride, silica or passivated face was among these. A search of twice the effort from another seed, on 25 random pairs of this sort, ended over 0.1 eV lower for 8 of 129 structures and as much higher for 1 (by at most 1.2 eV, or 11% of that one's binding against free atoms). It found 6 forms that the first hadn't, and missed 3. With a denser mesh (and a metal one layer thicker) or a wider sheet, the binding per atom of 12 clusters of four against free atoms moved by at most 0.09 eV (2%). Heaped less flat moved by at most 0.11 eV (10% of its mean size), but for one case whose new search missed the lowest heap, by 2.0 eV.", "doubts": ["Some of these results are doubtful; see the notes after them."], "energies_eV": {"heaped less flat, for the whole cluster (positive if flat is lower)": {"r²SCAN+rVV10": 0.82, "RPBE": 0.65, "PBEsol": 0.86}, "binding per atom, against lone adatoms": {"r²SCAN+rVV10": 0.84, "RPBE": 0.76, "PBEsol": 0.88}, "binding of the last atom, against a lone adatom": {"r²SCAN+rVV10": 0.66, "RPBE": 0.68, "PBEsol": 0.76}, "energy per atom over the bulk metal": {"r²SCAN+rVV10": 0.02, "RPBE": 0.14, "PBEsol": 0.03}, "binding per atom, against free atoms": {"r²SCAN+rVV10": 3.71, "RPBE": 3.02, "PBEsol": 3.78}, "binding against two clusters, of 3 and 2 atoms": {"r²SCAN+rVV10": 2.22, "RPBE": 2.2, "PBEsol": 2.39}}, "agreement_on_the_sign": {"heaped less flat, for the whole cluster (positive if flat is lower)": "all 3 methods agree", "binding per atom, against lone adatoms": "all 3 methods agree"}, "structures_in_r²SCAN+rVV10": {"surface_cell_ang": [[11.02, 0.0], [0.0, 11.02]], "flat": {"shape": "planar", "raised_atoms": 0, "distances_between_neighbours_ang": [2.63, 2.64, 2.68, 2.7, 2.82, 3.34], "each_atom's_nearest_in_the_slab_ang": ["C 2.02", "C 2.02", "C 2.00", "C 2.00", "C 2.00"], "heights_over_the_clean_slab's_highest_atom_but_H_ang": [1.97, 2.0, 1.96, 2.0, 2.03], "largest_move_of_a_slab_atom_but_H_ang": 0.11, "bader_charge_e": 3.0, "atoms'_Hirshfeld_moments_muB": [0.0, 0.0, 0.0, 0.0, 0.0], "moment_of_the_cell_muB": 0.0, "work_function_eV": 4.54, "binding_within_the_cluster_lifted_off_and_frozen_eV": 8.0, "binding_of_that_frozen_cluster_to_the_slab_eV": 10.58, "distance_to_its_periodic_image_ang": 4.4, "atoms_from_its_middle_ang": ["Al 1.14 0.54 -0.02", "Al -1.23 1.80 0.01", "Al -0.65 -1.49 -0.03", "Al -2.95 -0.20 0.01", "Al 3.70 -0.65 0.04"], "nearest_slab_atoms_ang": ["C 3.67 -1.11 -1.90", "C -3.12 -0.24 -1.99", "C -0.55 -1.96 -1.98", "C 1.13 0.62 -2.04", "C -1.40 2.31 -1.94", "Ti -0.97 0.18 -2.21", "Ti 3.26 1.10 -2.11", "Ti 5.79 -0.67 -2.05", "Ti 1.56 -1.54 -2.09", "Ti -3.55 1.91 -2.06", "Ti 0.73 2.77 -2.07", "Ti -2.69 -2.40 -2.06", "Ti -0.13 -4.09 -2.09", "Ti 4.11 -3.24 -2.09", "C 5.36 1.49 -1.99"]}, "heaped": {"shape": "three-dimensional", "raised_atoms": 1, "distances_between_neighbours_ang": [2.71, 2.71, 2.72, 2.72, 2.72, 2.72, 2.72, 2.72], "each_atom's_nearest_in_the_slab_ang": ["C 1.97", "C 1.97", "C 1.97", "C 1.97", "Ti 4.06"], "heights_over_the_clean_slab's_highest_atom_but_H_ang": [1.96, 1.96, 1.96, 1.96, 3.88], "largest_move_of_a_slab_atom_but_H_ang": 0.08, "bader_charge_e": 2.71, "atoms'_Hirshfeld_moments_muB": [-0.3, 0.3, 0.3, -0.3, 0.0], "moment_of_the_cell_muB": 0.0, "work_function_eV": 4.28, "binding_within_the_cluster_lifted_off_and_frozen_eV": 8.98, "binding_of_that_frozen_cluster_to_the_slab_eV": 8.77, "distance_to_its_periodic_image_ang": 7.3, "atoms_from_its_middle_ang": ["Al 0.38 -1.89 -0.38", "Al -1.89 -0.38 -0.38", "Al 1.89 0.38 -0.38", "Al -0.38 1.89 -0.38", "Al 0.00 0.00 1.53"], "nearest_slab_atoms_ang": ["C 2.14 0.43 -2.33", "C -0.43 2.14 -2.33", "C -2.14 -0.43 -2.33", "C 0.43 -2.14 -2.33", "Ti 0.00 0.00 -2.53", "Ti -2.59 1.73 -2.44", "Ti -1.73 -2.59 -2.44", "Ti 2.59 -1.73 -2.44", "Ti 1.73 2.59 -2.44", "Ti -4.27 -0.86 -2.45", "Ti 0.86 -4.27 -2.45", "Ti 4.27 0.86 -2.45", "Ti -0.86 4.27 -2.45"]}}, "lone_adatom": {"binding_against_the_free_atom_eV": {"r²SCAN+rVV10": 2.88, "RPBE": 2.26, "PBEsol": 2.91}, "in_r²SCAN+rVV10": {"each_atom's_nearest_in_the_slab_ang": ["C 1.98"], "heights_over_the_clean_slab's_highest_atom_but_H_ang": [2.08], "largest_move_of_a_slab_atom_but_H_ang": 0.1, "bader_charge_e": 0.75, "atoms'_Hirshfeld_moments_muB": [0.0], "moment_of_the_cell_muB": 0.0, "work_function_eV": 4.59}}, "free_atom's_unpaired_electrons": {"r²SCAN+rVV10": 1.0, "RPBE": 1.0, "PBEsol": 1.0}, "bulk_metal_cohesive_energy_eV": {"r²SCAN+rVV10": 3.74, "RPBE": 3.16, "PBEsol": 3.81}, "clean_slab_in_r²SCAN+rVV10": {"work_function_eV": 4.5}, "other_runs": "Those of the lone adatom, the clean slab and the other references are in this pair's record of two atoms, and each smaller cluster's in its own.", "notes_on_the_results": {"doubts": ["With 5 Al a learned potential gave a lower structure that came too near its periodic image, such as an endless chain, so a larger cell may hold a lower and longer shape."]}, "run_times": ["relaxations with a learned potential, and not DFT, 5 runs (109 atoms): 1 to 21 s each on one shared H100.", "search for a cluster's structures on the learned potential PET-MAD-S v1.6.0 (109 atoms): 429 s on 8 vCPUs (Intel Xeon).", "search for a cluster's structures on the learned potential PET-OMat-S v1.0.0 (109 atoms): 236 s on 8 vCPUs (Intel Xeon).", "r²SCAN+rVV10 points of a first look at a cluster, in the DFT code, 10 runs (109 atoms): 64 to 118 s each on 8 vCPUs (AMD EPYC, AMD EPYC 9755, Intel Xeon).", "r²SCAN+rVV10 points of a first look at a cluster (first steps chosen on PET-MAD-S v1.6.0, corrected to them), in the DFT code, 8 runs (109 atoms): 102 to 139 s each on 8 vCPUs (AMD EPYC, AMD EPYC 9755, Intel Xeon).", "r²SCAN+rVV10 points of a first look at a cluster (first steps chosen on PET-OMat-S v1.0.0, corrected to them), in the DFT code, 4 runs (109 atoms): 106 to 172 s each on 8 vCPUs (AMD EPYC, AMD EPYC 9755, Intel Xeon).", "r²SCAN+rVV10 points that relax a cluster, with the search for lower states (first steps chosen on PET-MAD-S v1.6.0, corrected to them), in the DFT code, 2 runs (109 atoms): 261 to 1,170 s each on 32 vCPUs (AMD EPYC).", "r²SCAN+rVV10 points that relax a cluster, with the search for lower states, in the DFT code (109 atoms): 1,054 s on 32 vCPUs (AMD EPYC).", "RPBE points that relax a cluster, with the search for lower states (first steps chosen on PET-MAD-S v1.6.0, corrected to them), in the DFT code, 2 runs (109 atoms): 385 to 693 s each on 32 vCPUs (Intel Xeon).", "PBEsol points that relax a cluster, with the search for lower states (first steps chosen on PET-MAD-S v1.6.0, corrected to them), in the DFT code, 2 runs (109 atoms): 138 to 405 s each on 32 vCPUs (AMD EPYC, Intel Xeon).", "r²SCAN+rVV10 single points of a cluster lifted off its slab, with the search for lower states, in the DFT code, 2 runs (5 atoms): 97 to 184 s each on 8 vCPUs (AMD EPYC)."]}